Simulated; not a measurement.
{"series": "added HBr, on bare Cu₂O(111)", "what_changes": "the coverage", "about": "These values are gathered from the members' own records, and the series may have further members that aren't given here. A pair of members is compared in the methods that have both. The methods disagree on it if two put it in opposite orders, each by more than any stated margin, and it's otherwise too close to tell if one is within that margin. Signs are counted likewise. A percentage is null where the mean size is within the margin. Agreement between methods doesn't show that they're right.", "quantities": [{"quantity": "the mean energy of HBr(g) → HBr(surface, split or whole), in eV", "methods_and_checks": ["r²SCAN+rVV10, on the lowest structures that a search on learned potentials and DFT's relaxations found. A mean or a change counts from the starting surface. RPBE, rev-vdW-DF2 and HSE06 are single points on the r²SCAN+rVV10 structures and lattice, and of those only rev-vdW-DF2 has dispersion. The cell keeps the untreated lattice, so a modified layer can be strained. Energies have no zero-point, thermal or spin–orbit terms, and none is a barrier. These values haven't been checked against measurements."], "members": [{"member": "0.8 per nm², or 1/4 for each (1×1) cell of the unreconstructed face", "note": "Back bonds broken in the cell: 10. Added atoms that lie beneath a neighbour, other than H on N, O or a halogen: 0. Atoms other than H, N, O, S and halogens that lie over 1.2 Å from the starting places that they best match: 4 Cu (up to 2.5 Å; 1 lifted by over 1.5 Å, and at most 1.5). Still whole: 0 of the 1 HBr. New bonds among the surface's own atoms: 13 Cu–Cu and 2 Cu–O. Its own record lists a doubt.", "r²SCAN+rVV10": -2.51, "RPBE": -2.19, "rev-vdW-DF2": -2.36, "HSE06": -1.7}, {"member": "2.4 per nm², or 3/4 for each (1×1) cell of the unreconstructed face", "note": "Back bonds broken in the cell: 14. Added atoms that lie beneath a neighbour, other than H on N, O or a halogen: 0. Atoms other than H, N, O, S and halogens that lie over 1.2 Å from the starting places that they best match: 5 Cu (up to 5.1 Å; 1 lifted by over 1.5 Å, and at most 1.6). Still whole: 0 of the 3 HBr. New bonds among the surface's own atoms: 19 Cu–Cu and 2 Cu–O. Its own record lists a doubt.", "r²SCAN+rVV10": -2.32, "RPBE": -1.68, "rev-vdW-DF2": -2.1, "HSE06": -1.93}, {"member": "4.8 per nm², or 3/2 for each (1×1) cell of the unreconstructed face", "note": "Back bonds broken in the cell: 12. Added atoms that lie beneath a neighbour, other than H on N, O or a halogen: 0. Atoms other than H, N, O, S and halogens that lie over 1.2 Å from the starting places that they best match: 4 Cu (up to 1.6 Å). Still whole: 0 of the 6 HBr. New bonds among the surface's own atoms: 19 Cu–Cu. Formed, and still on the surface: 2 H₂O.", "r²SCAN+rVV10": -2.01, "RPBE": -1.36, "rev-vdW-DF2": -1.82, "HSE06": -1.77}, {"member": "7.3 per nm², or 9/4 for each (1×1) cell of the unreconstructed face", "note": "Back bonds broken in the cell: 28. Added atoms that lie beneath a neighbour, other than H on N, O or a halogen: 2. Atoms other than H, N, O, S and halogens that lie over 1.2 Å from the starting places that they best match: 9 Cu (up to 2.8 Å; 4 lifted by over 1.5 Å, and at most 2.7). With so many moved, another matching of the atoms could give far fewer broken and new bonds. Still whole: 0 of the 9 HBr. New bonds among the surface's own atoms: 14 Cu–Cu and 2 Cu–O. Formed, and still on the surface: 3 H₂O (3 bonded to an atom of the surface).", "r²SCAN+rVV10": -1.74, "RPBE": -1.08, "rev-vdW-DF2": -1.55, "HSE06": -1.62}, {"member": "9.7 per nm², or 3 for each (1×1) cell of the unreconstructed face", "note": "Back bonds broken in the cell: 35. Added atoms that lie beneath a neighbour, other than H on N, O or a halogen: 5. Atoms other than H, N, O, S and halogens that lie over 1.2 Å from the starting places that they best match: 10 Cu (up to 5.1 Å; 8 lifted by over 1.5 Å, and at most 4.7). With so many moved, another matching of the atoms could give far fewer broken and new bonds. Still whole: 0 of the 12 HBr. New bonds among the surface's own atoms: 11 Cu–Cu and 2 Cu–O. Formed, and still on the surface: 4 H₂O (4 bonded to an atom of the surface).", "r²SCAN+rVV10": -1.6, "RPBE": -1.05, "rev-vdW-DF2": -1.45, "HSE06": -1.55}], "agreement": {"margin": 0.03, "all methods": {"on_each_member's_sign": {"agree": 5, "disagree": 0}, "on_each_pair's_order": {"agree": 7, "disagree": 2, "too_close_to_tell": 1}}, "RPBE against r²SCAN+rVV10": {"on_each_member's_sign": {"agree": 5, "disagree": 0}, "on_each_pair's_order": {"agree": 9, "disagree": 0, "too_close_to_tell": 1}, "mean_difference": 0.564, "mean_absolute_difference_as_percent_of_the_mean_size": 27.7, "mean_absolute_difference_in_changes_between_members_as_percent_of_their_mean_size": 32.5}, "rev-vdW-DF2 against r²SCAN+rVV10": {"on_each_member's_sign": {"agree": 5, "disagree": 0}, "on_each_pair's_order": {"agree": 10, "disagree": 0}, "mean_difference": 0.18, "mean_absolute_difference_as_percent_of_the_mean_size": 8.8, "mean_absolute_difference_in_changes_between_members_as_percent_of_their_mean_size": 7.5}, "HSE06 against r²SCAN+rVV10": {"on_each_member's_sign": {"agree": 5, "disagree": 0}, "on_each_pair's_order": {"agree": 8, "disagree": 2}, "mean_difference": 0.322, "mean_absolute_difference_as_percent_of_the_mean_size": 15.8, "mean_absolute_difference_in_changes_between_members_as_percent_of_their_mean_size": 74.6}}}, {"quantity": "the rise of the vacuum level over the slab's inside, in eV", "methods_and_checks": ["r²SCAN+rVV10, on the lowest structures that a search on learned potentials and DFT's relaxations found. A mean or a change counts from the starting surface. RPBE, rev-vdW-DF2 and HSE06 are single points on the r²SCAN+rVV10 structures and lattice, and of those only rev-vdW-DF2 has dispersion. The cell keeps the untreated lattice, so a modified layer can be strained. Energies have no zero-point, thermal or spin–orbit terms, and none is a barrier. These values haven't been checked against measurements. A rebuilt layer's shift of levels depends on the structure that its search ended in, which all the methods share. In 76 such layers a second search moved it by a mean 22% (0.24 eV) in r²SCAN+rVV10, and by up to 2 eV, with a change of sign. It moved 78 plain overlayers' shifts by a mean 4%, and seven of those by 0.05 to 0.5 eV."], "members": [{"member": "0.8 per nm², or 1/4 for each (1×1) cell of the unreconstructed face", "note": "Its own record lists a doubt.", "r²SCAN+rVV10": -0.08, "RPBE": -0.04, "rev-vdW-DF2": -0.09, "HSE06": -0.04}, {"member": "2.4 per nm², or 3/4 for each (1×1) cell of the unreconstructed face", "note": "Its own record lists a doubt.", "r²SCAN+rVV10": 0.38, "RPBE": 0.42, "rev-vdW-DF2": 0.32, "HSE06": 0.43}, {"member": "4.8 per nm², or 3/2 for each (1×1) cell of the unreconstructed face", "r²SCAN+rVV10": 0.71, "RPBE": 0.73, "rev-vdW-DF2": 0.6, "HSE06": 0.95}, {"member": "7.3 per nm², or 9/4 for each (1×1) cell of the unreconstructed face", "r²SCAN+rVV10": 0.14, "RPBE": 0.2, "rev-vdW-DF2": 0.09, "HSE06": 0.36}, {"member": "9.7 per nm², or 3 for each (1×1) cell of the unreconstructed face", "r²SCAN+rVV10": 0.55, "RPBE": 0.6, "rev-vdW-DF2": 0.48, "HSE06": 0.83}], "agreement": {"margin": 0.03, "all methods": {"on_each_member's_sign": {"agree": 5, "disagree": 0}, "on_each_pair's_order": {"agree": 10, "disagree": 0}}, "RPBE against r²SCAN+rVV10": {"on_each_member's_sign": {"agree": 5, "disagree": 0}, "on_each_pair's_order": {"agree": 10, "disagree": 0}, "mean_difference": 0.042, "mean_absolute_difference_as_percent_of_the_mean_size": 11.3, "mean_absolute_difference_in_changes_between_members_as_percent_of_their_mean_size": 4.5}, "rev-vdW-DF2 against r²SCAN+rVV10": {"on_each_member's_sign": {"agree": 5, "disagree": 0}, "on_each_pair's_order": {"agree": 10, "disagree": 0}, "mean_difference": -0.06, "mean_absolute_difference_as_percent_of_the_mean_size": 16.1, "mean_absolute_difference_in_changes_between_members_as_percent_of_their_mean_size": 11.1}, "HSE06 against r²SCAN+rVV10": {"on_each_member's_sign": {"agree": 5, "disagree": 0}, "on_each_pair's_order": {"agree": 10, "disagree": 0}, "mean_difference": 0.166, "mean_absolute_difference_as_percent_of_the_mean_size": 44.6, "mean_absolute_difference_in_changes_between_members_as_percent_of_their_mean_size": 33.7}}}, {"quantity": "the energy to take off CuBr(g), in eV", "methods_and_checks": ["r²SCAN+rVV10. Each value is one local removal from the lowest structure that a search found, with ligands from within 5 Å. What stays behind was only relaxed, so a value is an upper bound, and can jump by several eV between members with the atom that was within reach and how well its hole heals. All the methods share those structures, so their agreement doesn't make such a jump a trend in etching. None has been checked against a measurement. RPBE, rev-vdW-DF2 and HSE06 are single points on the r²SCAN+rVV10 structures and lattice, and of those only rev-vdW-DF2 has dispersion. The cell keeps the untreated lattice, so a modified layer can be strained. Energies have no zero-point, thermal or spin–orbit terms, and none is a barrier."], "members": [{"member": "0.8 per nm², or 1/4 for each (1×1) cell of the unreconstructed face", "note": "Bonds cut: 1 Cu–O, 4 Cu–Cu and 1 Cu–Br. It had 1 of its 1 ligand already. Its own record lists a doubt.", "r²SCAN+rVV10": 3.77, "RPBE": 2.13, "rev-vdW-DF2": 3.14, "HSE06": 2.95}, {"member": "2.4 per nm², or 3/4 for each (1×1) cell of the unreconstructed face", "note": "Bonds cut: 1 Cu–O and 5 Cu–Cu. It had 1 of its 1 ligand already. Its own record lists a doubt.", "r²SCAN+rVV10": 3.24, "RPBE": 1.65, "rev-vdW-DF2": 2.65, "HSE06": 2.28}, {"member": "4.8 per nm², or 3/2 for each (1×1) cell of the unreconstructed face", "note": "Bonds cut: 5 Cu–Cu and 1 Cu–O. It had 1 of its 1 ligand already.", "r²SCAN+rVV10": 3.13, "RPBE": 1.46, "rev-vdW-DF2": 2.61, "HSE06": 2.11}, {"member": "7.3 per nm², or 9/4 for each (1×1) cell of the unreconstructed face", "note": "Bonds cut: 2 Cu–Cu, 3 Cu–Br and 1 Cu–O. It had 1 of its 1 ligand already.", "r²SCAN+rVV10": 2.49, "RPBE": 0.78, "rev-vdW-DF2": 1.91, "HSE06": 1.4}, {"member": "9.7 per nm², or 3 for each (1×1) cell of the unreconstructed face", "note": "Bonds cut: 1 Cu–Cu and 2 Cu–Br. It had 1 of its 1 ligand already.", "r²SCAN+rVV10": 2.84, "RPBE": 1.62, "rev-vdW-DF2": 2.39, "HSE06": 2.12}], "agreement": {"margin": 0.03, "all methods": {"on_each_member's_sign": {"agree": 5, "disagree": 0}, "on_each_pair's_order": {"agree": 8, "disagree": 1, "too_close_to_tell": 1}}, "RPBE against r²SCAN+rVV10": {"on_each_member's_sign": {"agree": 5, "disagree": 0}, "on_each_pair's_order": {"agree": 8, "disagree": 1, "too_close_to_tell": 1}, "mean_difference": -1.57, "mean_absolute_difference_as_percent_of_the_mean_size": 50.6, "mean_absolute_difference_in_changes_between_members_as_percent_of_their_mean_size": 35.8}, "rev-vdW-DF2 against r²SCAN+rVV10": {"on_each_member's_sign": {"agree": 5, "disagree": 0}, "on_each_pair's_order": {"agree": 10, "disagree": 0}, "mean_difference": -0.554, "mean_absolute_difference_as_percent_of_the_mean_size": 17.9, "mean_absolute_difference_in_changes_between_members_as_percent_of_their_mean_size": 14.5}, "HSE06 against r²SCAN+rVV10": {"on_each_member's_sign": {"agree": 5, "disagree": 0}, "on_each_pair's_order": {"agree": 9, "disagree": 0, "too_close_to_tell": 1}, "mean_difference": -0.922, "mean_absolute_difference_as_percent_of_the_mean_size": 29.8, "mean_absolute_difference_in_changes_between_members_as_percent_of_their_mean_size": 31.8}}}, {"quantity": "the energy to take off H₂O(g), in eV", "methods_and_checks": ["r²SCAN+rVV10. Each value is one local removal from the lowest structure that a search found, with ligands from within 5 Å. What stays behind was only relaxed, so a value is an upper bound, and can jump by several eV between members with the atom that was within reach and how well its hole heals. All the methods share those structures, so their agreement doesn't make such a jump a trend in etching. None has been checked against a measurement. RPBE, rev-vdW-DF2 and HSE06 are single points on the r²SCAN+rVV10 structures and lattice, and of those only rev-vdW-DF2 has dispersion. The cell keeps the untreated lattice, so a modified layer can be strained. Energies have no zero-point, thermal or spin–orbit terms, and none is a barrier."], "members": [{"member": "2.4 per nm², or 3/4 for each (1×1) cell of the unreconstructed face", "note": "Bonds cut: 2 Cu–O and 1 O–H. It had 1 of its 2 ligands, and took 1 from other atoms. Its own record lists a doubt.", "r²SCAN+rVV10": 1.17, "RPBE": 0.6, "rev-vdW-DF2": 1.06, "HSE06": 1.07}, {"member": "4.8 per nm², or 3/2 for each (1×1) cell of the unreconstructed face", "note": "Bonds cut: none. It had 2 of its 2 ligands already.", "r²SCAN+rVV10": 0.67, "RPBE": 0.25, "rev-vdW-DF2": 0.64, "HSE06": 0.46}, {"member": "7.3 per nm², or 9/4 for each (1×1) cell of the unreconstructed face", "note": "Bonds cut: 1 Cu–O. It had 2 of its 2 ligands already.", "r²SCAN+rVV10": 0.56, "RPBE": -0.04, "rev-vdW-DF2": 0.39, "HSE06": 0.33}, {"member": "9.7 per nm², or 3 for each (1×1) cell of the unreconstructed face", "note": "Bonds cut: 1 Cu–O. It had 2 of its 2 ligands already.", "r²SCAN+rVV10": 0.8, "RPBE": 0.13, "rev-vdW-DF2": 0.68, "HSE06": 0.49}], "agreement": {"margin": 0.03, "all methods": {"on_each_member's_sign": {"agree": 3, "disagree": 1}, "on_each_pair's_order": {"agree": 5, "disagree": 1}}, "RPBE against r²SCAN+rVV10": {"on_each_member's_sign": {"agree": 3, "disagree": 1}, "on_each_pair's_order": {"agree": 5, "disagree": 1}, "mean_difference": -0.565, "mean_absolute_difference_as_percent_of_the_mean_size": 70.6, "mean_absolute_difference_in_changes_between_members_as_percent_of_their_mean_size": 39.8}, "rev-vdW-DF2 against r²SCAN+rVV10": {"on_each_member's_sign": {"agree": 4, "disagree": 0}, "on_each_pair's_order": {"agree": 6, "disagree": 0}, "mean_difference": -0.107, "mean_absolute_difference_as_percent_of_the_mean_size": 13.4, "mean_absolute_difference_in_changes_between_members_as_percent_of_their_mean_size": 21.9}, "HSE06 against r²SCAN+rVV10": {"on_each_member's_sign": {"agree": 4, "disagree": 0}, "on_each_pair's_order": {"agree": 5, "disagree": 0, "too_close_to_tell": 1}, "mean_difference": -0.212, "mean_absolute_difference_as_percent_of_the_mean_size": 26.6, "mean_absolute_difference_in_changes_between_members_as_percent_of_their_mean_size": 33.2}}}]}